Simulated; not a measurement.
{"material": "perovskite CaTiO₃ with 4 K for Ca and 4 Nb for Ti in 8 formula units, with its cations in a quasi-random order, stress-free", "wanted": "its energy against competing phases", "series": ["perovskite ATiO₃ with 4 K for A and 4 Nb for Ti in 8 formula units, with its cations in a quasi-random order, stress-free: A changes", "perovskite CaTiO₃ with 4 K for Ca and 4 M for Ti in 8 formula units, with its cations in a quasi-random order, stress-free: M changes", "perovskite CaTiO₃ with 4 K for Ca in 8 formula units, made neutral, with its cations in a quasi-random order, stress-free: what makes it neutral changes", "perovskite CaTiO₃ with n times 1 K for Ca and 1 Nb for Ti, with its cations in a quasi-random order, stress-free: the share changes", "perovskite CaTiO₃ with 4 M for Ca and 4 Nb for Ti in 8 formula units, with its cations in a quasi-random order, stress-free: M changes"], "method": "Plane-wave PAW DFT in VASP 6.6.1 (a patched build, r10), at 0 K and without spin, in a neutral periodic cell, Ca₄K₄Ti₄Nb₄O₂₄. It has a cutoff of 600 eV, mostly the GW potentials, a correction for Pulay stress, and 8 k-points, moved a quarter of a step off Γ. Its cations' order is the one in that cell whose pair correlations are nearest to a random alloy's. The learned potential PET-MAD searched for distortions from 34 shaken starts, and PBEsol relaxed its lowest 3 minima and went on from the lowest. As the cell repeats, its added K and Nb atoms form an endless network of sites under 4 Å apart. Each functional relaxed the atoms and the lattice itself, and went on downhill wherever a vibration at Γ was unstable, alone or with a strain, whose stiffness was taken from the learned potential. So only distortions with this cell's period were tried. Each other phase has its own search and relaxations, in a cell and on a k-mesh of its own. HSE06's energies are for the r²SCAN+rVV10 structures, as PBEsol's on a fine k-mesh plus the hybrid's change from it on a coarse one.", "definitions": "A formula unit is that of the undoped host, CaTiO₃, with its share of any added or missing atoms. Energies have no zero-point or thermal part, and no surfaces. A cell's framework is the bonds of the cations on Ti's sites, up to 1.3 times each one's mean length. The cell counts as its phase while it keeps most of the ideal framework's bonds, gains few others, and keeps roughly its shape, so it may be tilted, distorted, or rebuilt around a dopant. Coordinations are Hoppe's effective ones. Other compounds of these elements, which weren't tried, may lie lower.", "known_errors": ["These energies have no check against measurements for such oxides.", "In four cases, finer k-meshes moved these energies by up to 1.5 meV per formula unit (6% of that difference), and HSE06's by up to 4 meV (1% of that one).", "A doped cell is one arrangement, and not an average over them. So the arrangement, and the cell's shape, can decide the sign of a change, and of a trend with the share.", "The learned potential slightly favours polar forms. Of the first 135 cells that were searched again from another seed, two ended lower, by 1 and 4 meV per formula unit. "], "a_formula_unit_could_split_into": {"perovskite CaTiO₃": 0.5, "perovskite KNbO₃": 0.5}, "its energy over the compounds into which it could split, in meV per formula unit": {"r²SCAN+rVV10": 177.6, "PBEsol": 167.4, "LDA": 177.6, "HSE06": 172.9, "methods_agree_on_the_sign": "yes"}, "each_phase_in_r²SCAN+rVV10": {"perovskite": {"space_group": "P1", "a_b_c_A": [3.9, 3.95, 3.895], "volume_per_formula_unit_A3": 60.01, "mean_bond_A_and_coordination": {"Ca": [2.532, 8.2], "K": [2.758, 10.7], "Ti": [1.944, 5.4], "Nb": [1.97, 5.7]}, "framework's_bonds": {"ideal": 48, "lost": 0, "new": 0}, "largest_shift_from_an_ideal_site_A": 0.45, "HSE06_gap_eV": 3.36}, "perovskite CaTiO₃": {"space_group": "Pnma", "a_b_c_A": [3.813, 3.813, 3.802], "volume_per_formula_unit_A3": 55.25, "mean_bond_A_and_coordination": {"Ca": [2.462, 7.7], "Ti": [1.953, 6.0]}, "framework's_bonds": {"ideal": 24, "lost": 0, "new": 0}, "largest_shift_from_an_ideal_site_A": 0.44, "HSE06_gap_eV": 3.97}, "perovskite KNbO₃": {"space_group": "R3m", "a_b_c_A": [4.007, 4.007, 4.006], "volume_per_formula_unit_A3": 64.34, "mean_bond_A_and_coordination": {"K": [2.828, 11.8], "Nb": [1.969, 5.4]}, "framework's_bonds": {"ideal": 24, "lost": 0, "new": 0}, "largest_shift_from_an_ideal_site_A": 0.18, "HSE06_gap_eV": 3.57}}, "run_times": ["a search with the learned potential PET-MAD, 3 runs (20 to 40 atoms): 93 to 361 s each on 16 vCPUs (AMD EPYC).", "PBEsol relaxation in VASP, 4 runs (40 atoms): 386 to 717 s each on 32 vCPUs (AMD EPYC).", "PBEsol forces on displaced atoms in VASP, 13 runs (40 atoms): 1,155 to 3,865 s each on 32 vCPUs (AMD EPYC, Intel Xeon).", "r²SCAN+rVV10 relaxation in VASP, 2 runs (40 atoms): 1,099 to 1,672 s each on 32 vCPUs (AMD EPYC, Intel Xeon).", "PBEsol permittivity and Born charges by perturbation theory in VASP, 2 runs (40 atoms): 1,579 to 3,016 s each on 32 vCPUs (AMD EPYC, Intel Xeon).", "r²SCAN+rVV10 forces on displaced atoms in VASP, 8 runs (40 atoms): 1,020 to 2,021 s each on 32 vCPUs (AMD EPYC, Intel Xeon).", "r²SCAN+rVV10 relaxation under constant forces in VASP, 5 runs (40 atoms): 1,127 to 1,710 s each on 32 vCPUs (AMD EPYC, Intel Xeon).", "r²SCAN+rVV10 levels on a fine mesh in VASP (40 atoms): 746 s on 32 vCPUs (Intel Xeon).", "PBEsol relaxation under constant forces in VASP, 2 runs (40 atoms): 489 to 560 s each on 32 vCPUs (AMD EPYC, Intel Xeon).", "PBEsol levels on a fine mesh in VASP, 2 runs (40 atoms): 345 to 801 s each on 32 vCPUs (AMD EPYC, Intel Xeon).", "LDA relaxation in VASP, 2 runs (40 atoms): 195 to 1,268 s each on 32 vCPUs (AMD EPYC, Intel Xeon).", "LDA forces on displaced atoms in VASP, 9 runs (40 atoms): 172 to 6,279 s each on 32 vCPUs (AMD EPYC, Intel Xeon).", "LDA permittivity and Born charges by perturbation theory in VASP (40 atoms): 1,569 s on 32 vCPUs (Intel Xeon).", "LDA relaxation under constant forces in VASP, 2 runs (40 atoms): 427 to 543 s each on 32 vCPUs (Intel Xeon).", "LDA levels on a fine mesh in VASP (40 atoms): 470 s on 32 vCPUs (Intel Xeon).", "HSE06 single point in VASP, 3 runs (20 to 40 atoms): 338 to 1,016 s each on 32 vCPUs (AMD EPYC).", "dielectric-dependent hybrid single point in VASP (40 atoms): 1,194 s on 32 vCPUs (AMD EPYC).", "PBEsol relaxation in VASP, 8 runs (20 atoms): 103 to 534 s each on 16 vCPUs (AMD EPYC, Intel Xeon).", "PBEsol forces on displaced atoms in VASP, 4 runs (20 atoms): 582 to 854 s each on 16 vCPUs (AMD EPYC).", "r²SCAN+rVV10 relaxation in VASP, 3 runs (20 atoms): 630 to 1,376 s each on 16 vCPUs (AMD EPYC, Intel Xeon).", "PBEsol permittivity and Born charges by perturbation theory in VASP, 3 runs (20 atoms): 588 to 872 s each on 16 vCPUs (AMD EPYC).", "r²SCAN+rVV10 forces on displaced atoms in VASP, 5 runs (20 atoms): 498 to 1,066 s each on 16 vCPUs (AMD EPYC, Intel Xeon).", "LDA relaxation in VASP, 4 runs (20 atoms): 141 to 500 s each on 16 vCPUs (AMD EPYC, Intel Xeon).", "LDA forces on displaced atoms in VASP, 3 runs (20 atoms): 151 to 623 s each on 16 vCPUs (AMD EPYC).", "PBEsol levels on a fine mesh in VASP, 2 runs (20 atoms): 107 to 246 s each on 16 vCPUs (AMD EPYC, Intel Xeon).", "r²SCAN+rVV10 relaxation under constant forces in VASP, 2 runs (20 atoms): 735 to 1,046 s each on 16 vCPUs (AMD EPYC).", "PBEsol relaxation under constant forces in VASP, 2 runs (20 atoms): 197 to 232 s each on 16 vCPUs (AMD EPYC).", "LDA permittivity and Born charges by perturbation theory in VASP (20 atoms): 540 s on 16 vCPUs (AMD EPYC).", "LDA relaxation under constant forces in VASP, 2 runs (20 atoms): 206 to 483 s each on 16 vCPUs (AMD EPYC)."]}